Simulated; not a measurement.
{"series": "Thermal ALD on C49-TiSi₂(021) from TiCl4", "what_changes": "the co-reactant", "about": "These values are gathered from the members' own records, and the series may have further members that aren't given here. A pair of members is compared in the methods that have both. The methods disagree on it if two put it in opposite orders, each by more than any stated margin, and it's otherwise too close to tell if one is within that margin. Signs are counted likewise. A percentage is null where the mean size is within the margin. Agreement between methods doesn't show that they're right.", "quantities": [{"quantity": "the lowest temperature at which the film grows, limited or not, in K", "methods_and_checks": ["Our own mean-field simulations of thermal ALD on one face of the film, every 25 °C from 50 to 650 °C, with rate constants from plane-wave DFT: rev-vdW-DF2's structures and vibrations, and each functional's single points. Doses are 10 Pa of the precursor for 2 s and 100 Pa of each co-reactant for 10 s. optB88-vdW is close kin to rev-vdW-DF2, and RPBE has no dispersion, which can give a molecule a false barrier to landing. The model has only the film's own surface and buries free carbon only where a quantity says so, so it can miss the decomposition that ends a real window. It assumes that by-products never return, so that an uphill cycle can run, that a dose of Si or B limits itself, and that just one layer of a compound film can react in a cycle, and mixes freely. It also assumes that H and a co-reactant's own species don't crowd the precursor's, though in DFT's layers they do. Many windows rest on that, so a note gives rev-vdW-DF2's value with shared crowding where it differs. Each cycle has its own list of steps, whose choice can change a carbon-bearing precursor's growth hundreds of times, and decide whether there is any. A full layer can jam, since a step's products need their whole size in it, which can give a false lack of growth. Growth can be very sensitive to those sizes: making one residue 7% smaller cut one cycle's a hundredfold, and giving fragments that differ only in H their own sizes, in place of one, moved some onsets by over 200 K, in several functionals alike. Growth counts as the film's where it's near its composition, the precursor doesn't go on depositing with its residues, and no one foreign solid stays favoured, with over one atom a nm² of its foreign elements on the face, through all the doses (in unlimited growth, the precursor's) of the last cycle, or of most of the last ones where they swing. One usually is after some dose, so a real film may be impure. Growth doesn't count as self-limited where a longer dose of the precursor, or of a co-reactant with Al or Zn, was found to raise the deposit steeply, to several layers. All four functionals put every checked deposition from a halide, a carbonyl or RuO4 too far uphill, by about half of its enthalpy's mean size, so a lack of growth, or etching, may be false even where they agree. This model missed our pass mark against published processes (70% of each outcome right, and temperatures within 50 K, better than guessing their median and 75% in order). So did an earlier version, whose cases guided its changes. It ran at its own doses, on flat faces, and is fitted to no case, but wasn't built blind to any. Growth counted, self-limited or not, at any temperature that the paper tried, unless one foreign solid stayed favoured. The figures are rev-vdW-DF2's. Its new cases are too few for a pass. Of 6 processes that grew the metal, it grew it in 3, but all of those are just old cases with one more dose. In 6 that grew an oxide or a nitride, it grew no metal, but nothing else either. For 7 precursors, its temperatures of decomposition were a mean 219 K from the published ones (42% of the absolute temperature; +162 K with its sign), or 120 K (23%; +40 K) if their carbon can become graphite, against 85 K for guessing their median. Many of the published ones are only upper bounds, and one is disputed. On the old cases, which are no test of the changes, it grew the metal in 19 of the 24 that did (RPBE in 4, and rev-vdW-DF2 in 2 if every adsorbate crowds every other), and wrongly in 3 of the 11 that didn't. It was off by 78 K (16%; +58 K) in 18 lowest reported temperatures of growth, against 47 K for guessing, and by 267 K (50%; +255 K) in 8 of decomposition, or 126 K (24%; +37 K) with graphite, against 86 K. Temperatures outside 50 to 650 °C count as those ends, and without graphite 9 of the 15 precursors didn't decompose below 650 °C. Most of the processes that grew the metal burn the ligands of Ru, Rh or Ir, and none confirms the model's growth from a chloride, or of a silicide or an aluminide. The model also missed our pass mark on published processes for Co, Cu, Ni, Pt, W and four nitrides, with no silicide or aluminide among them. They were listed beforehand, but the model was then changed after runs on closely related cycles, and a few weren't calculated. In rev-vdW-DF2 it grew the metal in 13 of 15 that did (7 if every adsorbate crowds every other, and 4 in RPBE), though two of those were only a Cu precursor's own decomposition. The count stayed at 13 until more of nitrogen's steps were added, which made it 14, but that came after these results had been seen, so the gain is no test. It grew the metal in just 2 of 12 more that had been set aside as poorer tests. It grew a conducting nitride in 2 of 10 that did, and only from 450 °C. Of 28 that gave an oxide, another nitride or nothing, it wrongly grew the conductor in 11 (4 with that crowding), and nothing in 14. With O₂ or O₃ as the only co-reactant, all 12 processes of Co, Cu, Ni and W really gave oxides, but it gave the metal in 7. It was off by a mean 122 K (23% of the absolute temperature; +89 K with its sign) in 11 lowest reported temperatures of growth, most of all on the nitrides, against 79 K for guessing their median. In 11 temperatures of decomposition, many only bounds and none on Cu or Ni, it was off by 264 K (51%; +264 K), or 135 K (26%; +84 K) with graphite, against 66 K. Those figures count as 650 °C the 2 that didn't grow below that, and the 7 that didn't decompose (1 with graphite)."], "members": [{"member": "Si2Cl6 and then H2", "note": "None up to 923 K in rev-vdW-DF2, r²SCAN+rVV10, optB88-vdW and RPBE."}, {"member": "Si2H6", "note": "None up to 923 K in RPBE. With shared crowding, 648 K. ", "rev-vdW-DF2": 548.0, "r²SCAN+rVV10": 623.0, "optB88-vdW": 523.0}, {"member": "Si3H8", "note": "None up to 923 K in r²SCAN+rVV10 and RPBE. With shared crowding, 648 K. ", "rev-vdW-DF2": 548.0, "optB88-vdW": 523.0}, {"member": "SiCl4 and then H2", "note": "None up to 923 K in rev-vdW-DF2, r²SCAN+rVV10, optB88-vdW and RPBE."}, {"member": "SiH2Cl2", "note": "None up to 923 K in rev-vdW-DF2, r²SCAN+rVV10, optB88-vdW and RPBE. Near or below the simulated amounts of Cl* and SiCl*, DFT's layers rebuild the face or react, so their saturation is unsure, and a real face may go on reacting."}, {"member": "SiH2I2", "note": "None up to 923 K in rev-vdW-DF2, r²SCAN+rVV10, optB88-vdW and RPBE. "}, {"member": "SiH3CH3", "note": "None up to 923 K in rev-vdW-DF2, r²SCAN+rVV10, optB88-vdW and RPBE. With shared crowding, 698 K. The cycles already deposit from 698 K in rev-vdW-DF2 (solid C) and 698 K in optB88-vdW (solid C), and only the favouring of that solid keeps this from counting. How much of it would form wasn't calculated. "}, {"member": "SiH3Cl", "note": "None up to 923 K in r²SCAN+rVV10 and RPBE. With shared crowding, 623 K. Near or below the simulated amounts of Cl*, DFT's layers rebuild the face or react, so their saturation is unsure, and a real face may go on reacting.", "rev-vdW-DF2": 548.0, "optB88-vdW": 523.0}, {"member": "SiH3N(CH3)2", "note": "None up to 923 K in rev-vdW-DF2, r²SCAN+rVV10, optB88-vdW and RPBE. With shared crowding, 623 K. The cycles already deposit from 648 K in rev-vdW-DF2 (solid C) and 648 K in optB88-vdW (solid C), and only the favouring of that solid keeps this from counting. How much of it would form wasn't calculated. "}, {"member": "SiH4", "note": "None up to 923 K in r²SCAN+rVV10 and RPBE. With shared crowding, 648 K. ", "rev-vdW-DF2": 548.0, "optB88-vdW": 523.0}, {"member": "SiH4 and then H2", "note": "None up to 923 K in RPBE. With shared crowding, 648 K. ", "rev-vdW-DF2": 523.0, "r²SCAN+rVV10": 623.0, "optB88-vdW": 523.0}, {"member": "SiHCl3 and then H2", "note": "None up to 923 K in rev-vdW-DF2, r²SCAN+rVV10, optB88-vdW and RPBE. Near or below the simulated amounts of Cl* and SiCl*, DFT's layers rebuild the face or react, so their saturation is unsure, and a real face may go on reacting."}], "agreement": {"all methods": {"on_each_member's_sign": {"agree": 5, "disagree": 0}, "on_each_pair's_order": {"agree": 0, "disagree": 0, "too_close_to_tell": 10}}, "optB88-vdW against rev-vdW-DF2": {"on_each_member's_sign": {"agree": 5, "disagree": 0}, "on_each_pair's_order": {"agree": 0, "disagree": 0, "too_close_to_tell": 10}, "mean_difference": -20.0, "mean_absolute_difference_as_percent_of_the_mean_size": 3.7, "mean_absolute_difference_in_changes_between_members_as_percent_of_their_mean_size": null}, "r²SCAN+rVV10 against rev-vdW-DF2": {"on_each_member's_sign": {"agree": 2, "disagree": 0}, "on_each_pair's_order": {"agree": 0, "disagree": 0, "too_close_to_tell": 1}, "mean_difference": 87.5, "mean_absolute_difference_as_percent_of_the_mean_size": 16.3, "mean_absolute_difference_in_changes_between_members_as_percent_of_their_mean_size": null}}}, {"quantity": "the width of the film's window of self-limited growth up to 400 °C, in K (25 for each temperature in it)", "methods_and_checks": ["Our own mean-field simulations of thermal ALD on one face of the film, every 25 °C from 50 to 650 °C, with rate constants from plane-wave DFT: rev-vdW-DF2's structures and vibrations, and each functional's single points. Doses are 10 Pa of the precursor for 2 s and 100 Pa of each co-reactant for 10 s. optB88-vdW is close kin to rev-vdW-DF2, and RPBE has no dispersion, which can give a molecule a false barrier to landing. The model has only the film's own surface and buries free carbon only where a quantity says so, so it can miss the decomposition that ends a real window. It assumes that by-products never return, so that an uphill cycle can run, that a dose of Si or B limits itself, and that just one layer of a compound film can react in a cycle, and mixes freely. It also assumes that H and a co-reactant's own species don't crowd the precursor's, though in DFT's layers they do. Many windows rest on that, so a note gives rev-vdW-DF2's value with shared crowding where it differs. Each cycle has its own list of steps, whose choice can change a carbon-bearing precursor's growth hundreds of times, and decide whether there is any. A full layer can jam, since a step's products need their whole size in it, which can give a false lack of growth. Growth can be very sensitive to those sizes: making one residue 7% smaller cut one cycle's a hundredfold, and giving fragments that differ only in H their own sizes, in place of one, moved some onsets by over 200 K, in several functionals alike. Growth counts as the film's where it's near its composition, the precursor doesn't go on depositing with its residues, and no one foreign solid stays favoured, with over one atom a nm² of its foreign elements on the face, through all the doses (in unlimited growth, the precursor's) of the last cycle, or of most of the last ones where they swing. One usually is after some dose, so a real film may be impure. Growth doesn't count as self-limited where a longer dose of the precursor, or of a co-reactant with Al or Zn, was found to raise the deposit steeply, to several layers. All four functionals put every checked deposition from a halide, a carbonyl or RuO4 too far uphill, by about half of its enthalpy's mean size, so a lack of growth, or etching, may be false even where they agree. This model missed our pass mark against published processes (70% of each outcome right, and temperatures within 50 K, better than guessing their median and 75% in order). So did an earlier version, whose cases guided its changes. It ran at its own doses, on flat faces, and is fitted to no case, but wasn't built blind to any. Growth counted, self-limited or not, at any temperature that the paper tried, unless one foreign solid stayed favoured. The figures are rev-vdW-DF2's. Its new cases are too few for a pass. Of 6 processes that grew the metal, it grew it in 3, but all of those are just old cases with one more dose. In 6 that grew an oxide or a nitride, it grew no metal, but nothing else either. For 7 precursors, its temperatures of decomposition were a mean 219 K from the published ones (42% of the absolute temperature; +162 K with its sign), or 120 K (23%; +40 K) if their carbon can become graphite, against 85 K for guessing their median. Many of the published ones are only upper bounds, and one is disputed. On the old cases, which are no test of the changes, it grew the metal in 19 of the 24 that did (RPBE in 4, and rev-vdW-DF2 in 2 if every adsorbate crowds every other), and wrongly in 3 of the 11 that didn't. It was off by 78 K (16%; +58 K) in 18 lowest reported temperatures of growth, against 47 K for guessing, and by 267 K (50%; +255 K) in 8 of decomposition, or 126 K (24%; +37 K) with graphite, against 86 K. Temperatures outside 50 to 650 °C count as those ends, and without graphite 9 of the 15 precursors didn't decompose below 650 °C. Most of the processes that grew the metal burn the ligands of Ru, Rh or Ir, and none confirms the model's growth from a chloride, or of a silicide or an aluminide. The model also missed our pass mark on published processes for Co, Cu, Ni, Pt, W and four nitrides, with no silicide or aluminide among them. They were listed beforehand, but the model was then changed after runs on closely related cycles, and a few weren't calculated. In rev-vdW-DF2 it grew the metal in 13 of 15 that did (7 if every adsorbate crowds every other, and 4 in RPBE), though two of those were only a Cu precursor's own decomposition. The count stayed at 13 until more of nitrogen's steps were added, which made it 14, but that came after these results had been seen, so the gain is no test. It grew the metal in just 2 of 12 more that had been set aside as poorer tests. It grew a conducting nitride in 2 of 10 that did, and only from 450 °C. Of 28 that gave an oxide, another nitride or nothing, it wrongly grew the conductor in 11 (4 with that crowding), and nothing in 14. With O₂ or O₃ as the only co-reactant, all 12 processes of Co, Cu, Ni and W really gave oxides, but it gave the metal in 7. It was off by a mean 122 K (23% of the absolute temperature; +89 K with its sign) in 11 lowest reported temperatures of growth, most of all on the nitrides, against 79 K for guessing their median. In 11 temperatures of decomposition, many only bounds and none on Cu or Ni, it was off by 264 K (51%; +264 K), or 135 K (26%; +84 K) with graphite, against 66 K. Those figures count as 650 °C the 2 that didn't grow below that, and the 7 that didn't decompose (1 with graphite)."], "members": [{"member": "Si2Cl6 and then H2", "rev-vdW-DF2": 0.0, "r²SCAN+rVV10": 0.0, "optB88-vdW": 0.0, "RPBE": 0.0}, {"member": "Si2H6", "note": "With shared crowding, 50 K. ", "RPBE": 0.0}, {"member": "Si3H8", "note": "With shared crowding, 50 K. ", "r²SCAN+rVV10": 0.0, "RPBE": 0.0}, {"member": "SiCl4 and then H2", "rev-vdW-DF2": 0.0, "r²SCAN+rVV10": 0.0, "optB88-vdW": 0.0, "RPBE": 0.0}, {"member": "SiH2Cl2", "note": "Near or below the simulated amounts of Cl* and SiCl*, DFT's layers rebuild the face or react, so their saturation is unsure, and a real face may go on reacting.", "rev-vdW-DF2": 0.0, "r²SCAN+rVV10": 0.0, "optB88-vdW": 0.0, "RPBE": 0.0}, {"member": "SiH2I2", "rev-vdW-DF2": 0.0, "r²SCAN+rVV10": 0.0, "optB88-vdW": 0.0, "RPBE": 0.0}, {"member": "SiH3CH3", "rev-vdW-DF2": 0.0, "r²SCAN+rVV10": 0.0, "optB88-vdW": 0.0, "RPBE": 0.0}, {"member": "SiH3Cl", "note": "With shared crowding, 75 K. Near or below the simulated amounts of Cl*, DFT's layers rebuild the face or react, so their saturation is unsure, and a real face may go on reacting.", "r²SCAN+rVV10": 0.0, "RPBE": 0.0}, {"member": "SiH3N(CH3)2", "note": "With shared crowding, 75 K. ", "rev-vdW-DF2": 0.0, "r²SCAN+rVV10": 0.0, "optB88-vdW": 0.0, "RPBE": 0.0}, {"member": "SiH4", "note": "With shared crowding, 50 K. ", "r²SCAN+rVV10": 0.0, "RPBE": 0.0}, {"member": "SiH4 and then H2", "note": "With shared crowding, 50 K. ", "RPBE": 0.0}, {"member": "SiHCl3 and then H2", "note": "Near or below the simulated amounts of Cl* and SiCl*, DFT's layers rebuild the face or react, so their saturation is unsure, and a real face may go on reacting.", "rev-vdW-DF2": 0.0, "r²SCAN+rVV10": 0.0, "optB88-vdW": 0.0, "RPBE": 0.0}]}]}